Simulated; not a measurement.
{"material": "ScCu2", "structure_type": "space group I4/mmm", "space_group": "I4/mmm (139)", "method": "Plane-wave PAW DFT, on a perfect, fully ordered crystal. r²SCAN, PBEsol and RPBE each relaxed it at 0 K within its space group, and searched its primitive cell for a lower electronic or magnetic state. Each keeps its own lattice. The main method is r²SCAN, whose lattice and moments any further method takes, with no such search. Spin–orbit coupling is left out unless it's named. The values are thermal means at 295 K over the interpolated bands' Fermi surface, of both spins. ρλ is the resistivity times the mean free path if every state has the same path, and at equal specularity and reflection a lower one usually means that walls and grain boundaries cost less. Its mean is that of the mean conductivity. The ballistic conductance is per area of the named plane. Sheets are counted in the double-zone scheme where the space group sticks bands together. These values have no lab check of their own.", "conventional_cell_by_method": {"r²SCAN": {"a_A": 3.2691, "c_A": 8.3282}, "PBEsol": {"a_A": 3.251, "c_A": 8.2456}, "RPBE": {"a_A": 3.348, "c_A": 8.4732}}, "primitive_cell_in_r²SCAN": {"vectors_A": [[-1.6345, 1.6345, 4.1641], [1.6345, -1.6345, 4.1641], [1.6345, 1.6345, -4.1641]], "fractional_sites": [["Sc", 0.0, 0.0, 0.0], ["Cu", 0.3253, 0.3253, 0.0], ["Cu", 0.6747, 0.6747, 0.0]]}, "by_method": {"r²SCAN": {"rho_lambda_1e-16_ohm_m2": {"along a": 13.2, "along c": 15.9, "mean": 14.0}, "ballistic_conductance_1e15_S_m2": {"(001)": 0.47, "(100)": 0.533, "(110)": 0.574, "(101)": 0.538, "(111)": 0.568, "mean over all planes": 0.537}, "area_of_both_spins_per_A2": 21.9, "mean_speed_1e5_m_s": 6.3, "states_per_eV_and_atom": 0.366}, "PBEsol": {"rho_lambda_1e-16_ohm_m2": {"along a": 12.6, "along c": 15.5, "mean": 13.4}, "ballistic_conductance_1e15_S_m2": {"(001)": 0.489, "(100)": 0.559, "(110)": 0.599, "(101)": 0.563, "(111)": 0.592, "mean over all planes": 0.559}, "area_of_both_spins_per_A2": 22.8, "mean_speed_1e5_m_s": 5.93, "states_per_eV_and_atom": 0.395}, "RPBE": {"rho_lambda_1e-16_ohm_m2": {"along a": 13.7, "along c": 15.3, "mean": 14.2}, "ballistic_conductance_1e15_S_m2": {"(001)": 0.48, "(100)": 0.519, "(110)": 0.557, "(101)": 0.528, "(111)": 0.551, "mean over all planes": 0.529}, "area_of_both_spins_per_A2": 21.6, "mean_speed_1e5_m_s": 5.83, "states_per_eV_and_atom": 0.414}, "r²SCAN with spin–orbit coupling": {"rho_lambda_1e-16_ohm_m2": {"along a": 13.1, "along c": 15.9, "mean": 14.0}, "ballistic_conductance_1e15_S_m2": {"(001)": 0.47, "(100)": 0.533, "(110)": 0.574, "(101)": 0.538, "(111)": 0.569, "mean over all planes": 0.538}, "area_of_both_spins_per_A2": 21.9, "mean_speed_1e5_m_s": 6.3, "states_per_eV_and_atom": 0.367}, "LAK": {"rho_lambda_1e-16_ohm_m2": {"along a": 13.4, "along c": 16.5, "mean": 14.3}, "ballistic_conductance_1e15_S_m2": {"(001)": 0.451, "(100)": 0.518, "(110)": 0.562, "(101)": 0.524, "(111)": 0.555, "mean over all planes": 0.523}, "area_of_both_spins_per_A2": 21.3, "mean_speed_1e5_m_s": 6.4, "states_per_eV_and_atom": 0.348}, "TASK": {"rho_lambda_1e-16_ohm_m2": {"along a": 13.5, "along c": 16.3, "mean": 14.3}, "ballistic_conductance_1e15_S_m2": {"(001)": 0.454, "(100)": 0.517, "(110)": 0.558, "(101)": 0.522, "(111)": 0.553, "mean over all planes": 0.523}, "area_of_both_spins_per_A2": 21.3, "mean_speed_1e5_m_s": 6.78, "states_per_eV_and_atom": 0.326}, "HSE06": {"rho_lambda_1e-16_ohm_m2": {"along a": 13.6, "along c": 15.5, "mean": 14.1}, "ballistic_conductance_1e15_S_m2": {"(001)": 0.472, "(100)": 0.517, "(110)": 0.562, "(101)": 0.526, "(111)": 0.556, "mean over all planes": 0.53}, "area_of_both_spins_per_A2": 21.6, "mean_speed_1e5_m_s": 7.59, "states_per_eV_and_atom": 0.295}}, "mean_rho_lambda": {"range_across_methods_as_percent_of_their_mean": 6.6, "over_copper's_in_the_same_functional": {"r²SCAN": 2.12, "PBEsol": 2.06, "RPBE": 2.05, "r²SCAN with spin–orbit coupling": 2.12, "LAK": 2.17, "TASK": 2.18, "HSE06": 2.15}}, "sheets_in_r²SCAN_at_0_K_with_at_least_1_percent_of_the_area": [{"copies": 1, "form": "open", "percent_of_the_area": 100.0, "mean_speed_1e5_m_s": 6.25}], "percent_of_the_projected_states_within_0.1_eV_of_the_Fermi_level_in_r²SCAN": {"Sc s": 7, "Sc p": 5, "Sc d": 48, "Cu s": 7, "Cu p": 23, "Cu d": 10}, "run_times": ["r²SCAN relaxation of the crystal, with a search for lower electronic states, in the DFT code (3 atoms): 204 s on 32 vCPUs (AMD EPYC).", "PBEsol relaxation of the crystal, with a search for lower electronic states, in the DFT code (3 atoms): 206 s on 32 vCPUs (AMD EPYC 9755).", "RPBE relaxation of the crystal, with a search for lower electronic states, in the DFT code (3 atoms): 336 s on 32 vCPUs (Intel Xeon).", "r²SCAN Fermi surface, in the DFT code (3 atoms): 28 s on 16 vCPUs (AMD EPYC).", "PBEsol Fermi surface, in the DFT code (3 atoms): 12 s on 16 vCPUs (AMD EPYC).", "RPBE Fermi surface, in the DFT code (3 atoms): 16 s on 16 vCPUs (AMD EPYC).", "r²SCAN with spin–orbit coupling Fermi surface, in the DFT code (3 atoms): 39 s on 16 vCPUs (AMD EPYC).", "LAK Fermi surface, in the DFT code (3 atoms): 40 s on 16 vCPUs (Intel Xeon).", "TASK Fermi surface, in the DFT code (3 atoms): 16 s on 16 vCPUs (AMD EPYC).", "HSE06 Fermi surface, in the DFT code (3 atoms): 27 s on 16 vCPUs (AMD EPYC 9R45)."]}